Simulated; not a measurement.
{"formula": "In2Se3", "space_group": "I4_1/amd", "property": "Bader charges", "method": {"name": "r²SCAN+rVV10, with Bader's analysis of the density", "program": "our DFT code", "known_error": "In our tests on over 100 crystals, our DFT code's and VASP's mean charges of an element differed by 0.01 e in the median, and by about 0.3 e at most, in perchlorates, where our DFT code's match a calculation with all the electrons."}, "notes": ["Sites are numbered by element in the order of the structure's list, and are given only where an element's atoms differ by 0.05 e or more.", "A Bader charge is not an oxidation state: in a salt it's usually smaller, and in an alloy it also counts how the atoms share the space.", "Our own script averages the atoms' charges, and gives any maximum of the density on a bond between two like atoms of a non-metal or metalloid to those atoms."], "caution": "The crystal's structure or ground state is in some doubt; see the notes after the results.", "structure": {"origin_choice": 2, "cell": {"a": 8.008, "c": 33.854}, "sites": [["In", "8c", 0, 0, 0], ["In", "8e", 0, 0.25, 0.2046], ["In", "16h", 0, 0.0231, 0.6671], ["Se", "16h", 0, 0.0049, 0.0793], ["Se", "16h", 0, 0.0082, 0.7488], ["Se", "16h", 0, 0.0239, 0.4134]], "relaxed_in": "r²SCAN+rVV10", "starting_structure": "a guess, made by putting other elements into another crystal's structure, and relaxing or resizing it with learned potentials"}, "values": {"mean_charges_e": {"In": 1.23, "Se": -0.82}, "charges_of_unlike_sites_e": {"In1": 1.25, "In2": 1.17, "In3": 1.25, "Se1": -0.75, "Se2": -0.87, "Se3": -0.84}, "mean_basin_volumes_Å3": {"In": 18.0, "Se": 33.2}}, "ground_state": {"method": "r²SCAN+rVV10", "program": "our DFT code", "energy_above_hull_meV_per_atom": 0, "magnetic_order": "none"}, "notes_on_the_results": {"notes": ["The remaining notes are on the crystal's structure and ground state.", "At its size, the gap in r²SCAN+rVV10 is typically 20 to 40% too narrow, by our tests, and can be under half the real one."]}, "run_times": {"this_property": ["Our DFT code, r²SCAN+rVV10 single point with Bader charges (40 atoms, 75 k-points): 62 s on 16 vCPUs (Intel Xeon)."]}}